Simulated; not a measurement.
{"series": "Thermal ALD from RuCl4 and Al(C2H5)3", "what_changes": "the film or its face", "about": "These values are gathered from the members' own records, and the series may have further members that aren't given here. A pair of members is compared in the methods that have both. The methods disagree on it if two put it in opposite orders, each by more than any stated margin, and it's otherwise too close to tell if one is within that margin. Signs are counted likewise. A percentage is null where the mean size is within the margin. Agreement between methods doesn't show that they're right.", "quantities": [{"quantity": "the lowest temperature at which the film grows, limited or not, in K", "methods_and_checks": ["Our own mean-field simulations of thermal ALD on one face of the film, every 25 °C from 50 to 650 °C, with rate constants from plane-wave DFT: rev-vdW-DF2's structures and vibrations, and each functional's single points. The model has only the film's own surface and buries free carbon only where a quantity says so, so it can miss the decomposition that ends a real window. It assumes that by-products never return, so that an uphill cycle can run, that a dose of Si or B limits itself, and that just one layer of a compound film can react in a cycle, and mixes freely. It also assumes that H and a co-reactant's own species don't crowd the precursor's, though in DFT's layers they do. Many windows rest on that, so a note gives rev-vdW-DF2's value with shared crowding where it differs. Each cycle has its own list of steps, whose choice can change a carbon-bearing precursor's growth hundreds of times, and decide whether there is any. A full layer can jam, since a step's products need their whole size in it, which can give a false lack of growth. Growth can be very sensitive to those sizes: making one residue 7% smaller cut one cycle's a hundredfold, and giving fragments that differ only in H their own sizes, in place of one, moved some onsets by over 200 K, in several functionals alike. Growth counts as the film's where it's near its composition, the precursor doesn't go on depositing with its residues, and no one foreign solid stays favoured, with over one atom a nm² of its foreign elements on the face, through all the doses (in unlimited growth, the precursor's) of the last cycle, or of most of the last ones where they swing. One usually is after some dose, so a real film may be impure. Growth doesn't count as self-limited where a longer dose of the precursor, or of a co-reactant with Al or Zn, was found to raise the deposit steeply, to several layers. All four functionals put every checked deposition from a halide, a carbonyl or RuO4 too far uphill, by about half of its enthalpy's mean size, so a lack of growth, or etching, may be false even where they agree. This model missed our pass mark against published processes (70% of each outcome right, and temperatures within 50 K, better than guessing their median and 75% in order). So did an earlier version, whose cases guided its changes. It ran at its own doses, on flat faces, and is fitted to no case, but wasn't built blind to any. Growth counted, self-limited or not, at any temperature that the paper tried, unless one foreign solid stayed favoured. The figures are rev-vdW-DF2's. Its new cases are too few for a pass. Of 6 processes that grew the metal, it grew it in 3, but all of those are just old cases with one more dose. In 6 that grew an oxide or a nitride, it grew no metal, but nothing else either. For 7 precursors, its temperatures of decomposition were a mean 219 K from the published ones (42% of the absolute temperature; +162 K with its sign), or 120 K (23%; +40 K) if their carbon can become graphite, against 85 K for guessing their median. Many of the published ones are only upper bounds, and one is disputed. On the old cases, which are no test of the changes, it grew the metal in 19 of the 24 that did (RPBE in 4, and rev-vdW-DF2 in 2 if every adsorbate crowds every other), and wrongly in 3 of the 11 that didn't. It was off by 78 K (16%; +58 K) in 18 lowest reported temperatures of growth, against 47 K for guessing, and by 267 K (50%; +255 K) in 8 of decomposition, or 126 K (24%; +37 K) with graphite, against 86 K. Temperatures outside 50 to 650 °C count as those ends, and without graphite 9 of the 15 precursors didn't decompose below 650 °C. Most of the processes that grew the metal burn the ligands of Ru, Rh or Ir, and none confirms the model's growth from a chloride, or of a silicide or an aluminide. The model also missed our pass mark on published processes for Co, Cu, Ni, Pt, W and four nitrides, with no silicide or aluminide among them. They were listed beforehand, but the model was then changed after runs on closely related cycles, and a few weren't calculated. In rev-vdW-DF2 it grew the metal in 13 of 15 that did (7 if every adsorbate crowds every other, and 4 in RPBE), though two of those were only a Cu precursor's own decomposition. The count stayed at 13 until more of nitrogen's steps were added, which made it 14, but that came after these results had been seen, so the gain is no test. It grew the metal in just 2 of 12 more that had been set aside as poorer tests. It grew a conducting nitride in 2 of 10 that did, and only from 450 °C. Of 28 that gave an oxide, another nitride or nothing, it wrongly grew the conductor in 11 (4 with that crowding), and nothing in 14. With O₂ or O₃ as the only co-reactant, all 12 processes of Co, Cu, Ni and W really gave oxides, but it gave the metal in 7. It was off by a mean 122 K (23% of the absolute temperature; +89 K with its sign) in 11 lowest reported temperatures of growth, most of all on the nitrides, against 79 K for guessing their median. In 11 temperatures of decomposition, many only bounds and none on Cu or Ni, it was off by 264 K (51%; +264 K), or 135 K (26%; +84 K) with graphite, against 66 K. Those figures count as 650 °C the 2 that didn't grow below that, and the 7 that didn't decompose (1 with graphite)."], "members": [{"member": "RuAl(100)", "note": "None up to 923 K in r²SCAN+rVV10, optB88-vdW and RPBE. With shared crowding, none. Any metal from the precursor by itself grows at this compound face's rates, though it would soon cover the face, so such growth may be false. RuCl3 (which is assumed to be as volatile as RuI3) leaves as fast as its vapour pressure in the model allows at 400 to 600 °C in rev-vdW-DF2; 350 to 600 °C in r²SCAN+rVV10; 425 to 650 °C in optB88-vdW. That rate is an upper bound, and the pressure can be several powers of ten off, so any etching, onset or end of growth there is unsure. Each functional takes free RuCl4 at its own lowest spin, with 0 unpaired electrons in rev-vdW-DF2, but 4 in r²SCAN+rVV10. On the face they all began from rev-vdW-DF2's spin, so one that favours another may bind it too weakly, by up to several tenths of an eV. In rev-vdW-DF2 at 150 °C more of the metal goes into Ru2Al3 than into RuAl. It counts as the film because the whole deposit is within 9 at.% of its composition. In rev-vdW-DF2 at 175 to 400 °C a dose converts or removes nearly all of the main solid in the one layer within reach, so with a deeper reach it might go on.", "rev-vdW-DF2": 423.0}, {"member": "RuAl(110)", "note": "None up to 923 K in optB88-vdW and RPBE. With shared crowding, none. The cycles already deposit from 473 K in RPBE (solid C), and only the favouring of that solid keeps this from counting. How much of it would form wasn't calculated. At 175 °C rev-vdW-DF2 favours solid C after Al(C2H5)3, by 1.07 eV an atom. The model keeps such atoms on top, for another dose to remove, so a real film may be less pure, or that solid. Any metal from the precursor by itself grows at this compound face's rates, though it would soon cover the face, so such growth may be false. AlCl or RuCl3 (which is assumed to be as volatile as RuI3) leaves as fast as its vapour pressure in the model allows at 400 to 625 °C in rev-vdW-DF2; 350 to 600 °C in r²SCAN+rVV10; 175 to 200 and 425 to 650 °C in optB88-vdW. That rate is an upper bound, and the pressure can be several powers of ten off, so any etching, onset or end of growth there is unsure. Each functional takes free RuCl4 at its own lowest spin, with 0 unpaired electrons in rev-vdW-DF2, but 4 in r²SCAN+rVV10. On the face they all began from rev-vdW-DF2's spin, so one that favours another may bind it too weakly, by up to several tenths of an eV. At 50 °C in rev-vdW-DF2; 175 °C in optB88-vdW the cycles don't settle, but swing, and their mean is given. Such swings need the model's uniform layer, and may not be real. In rev-vdW-DF2 at 150 to 400 °C a dose converts or removes nearly all of the main solid in the one layer within reach, so with a deeper reach it might go on.", "rev-vdW-DF2": 423.0, "r²SCAN+rVV10": 398.0}]}, {"quantity": "the lowest temperature at which the precursor by itself goes on depositing its metal, or a carbide, nitride, oxide or phosphide of it, in K", "methods_and_checks": ["Our own mean-field simulations of thermal ALD on one face of the film, every 25 °C from 50 to 650 °C, with rate constants from plane-wave DFT: rev-vdW-DF2's structures and vibrations, and each functional's single points. The model has only the film's own surface and buries free carbon only where a quantity says so, so it can miss the decomposition that ends a real window. It assumes that by-products never return, so that an uphill cycle can run, that a dose of Si or B limits itself, and that just one layer of a compound film can react in a cycle, and mixes freely. It also assumes that H and a co-reactant's own species don't crowd the precursor's, though in DFT's layers they do. Many windows rest on that, so a note gives rev-vdW-DF2's value with shared crowding where it differs. Each cycle has its own list of steps, whose choice can change a carbon-bearing precursor's growth hundreds of times, and decide whether there is any. A full layer can jam, since a step's products need their whole size in it, which can give a false lack of growth. Growth can be very sensitive to those sizes: making one residue 7% smaller cut one cycle's a hundredfold, and giving fragments that differ only in H their own sizes, in place of one, moved some onsets by over 200 K, in several functionals alike. Growth counts as the film's where it's near its composition, the precursor doesn't go on depositing with its residues, and no one foreign solid stays favoured, with over one atom a nm² of its foreign elements on the face, through all the doses (in unlimited growth, the precursor's) of the last cycle, or of most of the last ones where they swing. One usually is after some dose, so a real film may be impure. Growth doesn't count as self-limited where a longer dose of the precursor, or of a co-reactant with Al or Zn, was found to raise the deposit steeply, to several layers. All four functionals put every checked deposition from a halide, a carbonyl or RuO4 too far uphill, by about half of its enthalpy's mean size, so a lack of growth, or etching, may be false even where they agree. This model missed our pass mark against published processes (70% of each outcome right, and temperatures within 50 K, better than guessing their median and 75% in order). So did an earlier version, whose cases guided its changes. It ran at its own doses, on flat faces, and is fitted to no case, but wasn't built blind to any. Growth counted, self-limited or not, at any temperature that the paper tried, unless one foreign solid stayed favoured. The figures are rev-vdW-DF2's. Its new cases are too few for a pass. Of 6 processes that grew the metal, it grew it in 3, but all of those are just old cases with one more dose. In 6 that grew an oxide or a nitride, it grew no metal, but nothing else either. For 7 precursors, its temperatures of decomposition were a mean 219 K from the published ones (42% of the absolute temperature; +162 K with its sign), or 120 K (23%; +40 K) if their carbon can become graphite, against 85 K for guessing their median. Many of the published ones are only upper bounds, and one is disputed. On the old cases, which are no test of the changes, it grew the metal in 19 of the 24 that did (RPBE in 4, and rev-vdW-DF2 in 2 if every adsorbate crowds every other), and wrongly in 3 of the 11 that didn't. It was off by 78 K (16%; +58 K) in 18 lowest reported temperatures of growth, against 47 K for guessing, and by 267 K (50%; +255 K) in 8 of decomposition, or 126 K (24%; +37 K) with graphite, against 86 K. Temperatures outside 50 to 650 °C count as those ends, and without graphite 9 of the 15 precursors didn't decompose below 650 °C. Most of the processes that grew the metal burn the ligands of Ru, Rh or Ir, and none confirms the model's growth from a chloride, or of a silicide or an aluminide. The model also missed our pass mark on published processes for Co, Cu, Ni, Pt, W and four nitrides, with no silicide or aluminide among them. They were listed beforehand, but the model was then changed after runs on closely related cycles, and a few weren't calculated. In rev-vdW-DF2 it grew the metal in 13 of 15 that did (7 if every adsorbate crowds every other, and 4 in RPBE), though two of those were only a Cu precursor's own decomposition. The count stayed at 13 until more of nitrogen's steps were added, which made it 14, but that came after these results had been seen, so the gain is no test. It grew the metal in just 2 of 12 more that had been set aside as poorer tests. It grew a conducting nitride in 2 of 10 that did, and only from 450 °C. Of 28 that gave an oxide, another nitride or nothing, it wrongly grew the conductor in 11 (4 with that crowding), and nothing in 14. With O₂ or O₃ as the only co-reactant, all 12 processes of Co, Cu, Ni and W really gave oxides, but it gave the metal in 7. It was off by a mean 122 K (23% of the absolute temperature; +89 K with its sign) in 11 lowest reported temperatures of growth, most of all on the nitrides, against 79 K for guessing their median. In 11 temperatures of decomposition, many only bounds and none on Cu or Ni, it was off by 264 K (51%; +264 K), or 135 K (26%; +84 K) with graphite, against 66 K. Those figures count as 650 °C the 2 that didn't grow below that, and the 7 that didn't decompose (1 with graphite)."], "members": [{"member": "RuAl(100)", "note": "Any metal from the precursor by itself grows at this compound face's rates, though it would soon cover the face, so such growth may be false. RuCl3 (which is assumed to be as volatile as RuI3) leaves as fast as its vapour pressure in the model allows at 400 to 600 °C in rev-vdW-DF2; 350 to 600 °C in r²SCAN+rVV10; 425 to 650 °C in optB88-vdW. That rate is an upper bound, and the pressure can be several powers of ten off, so any etching, onset or end of growth there is unsure. Each functional takes free RuCl4 at its own lowest spin, with 0 unpaired electrons in rev-vdW-DF2, but 4 in r²SCAN+rVV10. On the face they all began from rev-vdW-DF2's spin, so one that favours another may bind it too weakly, by up to several tenths of an eV.", "rev-vdW-DF2": 548.0, "r²SCAN+rVV10": 648.0, "optB88-vdW": 548.0, "RPBE": 473.0}, {"member": "RuAl(110)", "note": "Any metal from the precursor by itself grows at this compound face's rates, though it would soon cover the face, so such growth may be false. RuCl3 (which is assumed to be as volatile as RuI3) leaves as fast as its vapour pressure in the model allows at 400 to 600 °C in rev-vdW-DF2; 350 to 600 °C in r²SCAN+rVV10; 425 to 650 °C in optB88-vdW. That rate is an upper bound, and the pressure can be several powers of ten off, so any etching, onset or end of growth there is unsure. Each functional takes free RuCl4 at its own lowest spin, with 0 unpaired electrons in rev-vdW-DF2, but 4 in r²SCAN+rVV10. On the face they all began from rev-vdW-DF2's spin, so one that favours another may bind it too weakly, by up to several tenths of an eV.", "rev-vdW-DF2": 523.0, "r²SCAN+rVV10": 598.0, "optB88-vdW": 523.0, "RPBE": 698.0}], "agreement": {"margin": 25.0, "all methods but RPBE": {"on_each_member's_sign": {"agree": 2, "disagree": 0}, "on_each_pair's_order": {"agree": 0, "disagree": 0, "too_close_to_tell": 1}}, "all methods": {"on_each_member's_sign": {"agree": 2, "disagree": 0}, "on_each_pair's_order": {"agree": 0, "disagree": 1}}, "r²SCAN+rVV10 against rev-vdW-DF2": {"on_each_member's_sign": {"agree": 2, "disagree": 0}, "on_each_pair's_order": {"agree": 0, "disagree": 0, "too_close_to_tell": 1}, "mean_difference": 87.5, "mean_absolute_difference_as_percent_of_the_mean_size": 16.3, "mean_absolute_difference_in_changes_between_members_as_percent_of_their_mean_size": null}, "optB88-vdW against rev-vdW-DF2": {"on_each_member's_sign": {"agree": 2, "disagree": 0}, "on_each_pair's_order": {"agree": 0, "disagree": 0, "too_close_to_tell": 1}, "mean_difference": 0.0, "mean_absolute_difference_as_percent_of_the_mean_size": 0.0, "mean_absolute_difference_in_changes_between_members_as_percent_of_their_mean_size": null}, "RPBE against rev-vdW-DF2": {"on_each_member's_sign": {"agree": 2, "disagree": 0}, "on_each_pair's_order": {"agree": 0, "disagree": 0, "too_close_to_tell": 1}, "mean_difference": 50.0, "mean_absolute_difference_as_percent_of_the_mean_size": 23.3, "mean_absolute_difference_in_changes_between_members_as_percent_of_their_mean_size": null}}}, {"quantity": "the width of the film's window of self-limited growth up to 400 °C, in K (25 for each temperature in it)", "methods_and_checks": ["Our own mean-field simulations of thermal ALD on one face of the film, every 25 °C from 50 to 650 °C, with rate constants from plane-wave DFT: rev-vdW-DF2's structures and vibrations, and each functional's single points. The model has only the film's own surface and buries free carbon only where a quantity says so, so it can miss the decomposition that ends a real window. It assumes that by-products never return, so that an uphill cycle can run, that a dose of Si or B limits itself, and that just one layer of a compound film can react in a cycle, and mixes freely. It also assumes that H and a co-reactant's own species don't crowd the precursor's, though in DFT's layers they do. Many windows rest on that, so a note gives rev-vdW-DF2's value with shared crowding where it differs. Each cycle has its own list of steps, whose choice can change a carbon-bearing precursor's growth hundreds of times, and decide whether there is any. A full layer can jam, since a step's products need their whole size in it, which can give a false lack of growth. Growth can be very sensitive to those sizes: making one residue 7% smaller cut one cycle's a hundredfold, and giving fragments that differ only in H their own sizes, in place of one, moved some onsets by over 200 K, in several functionals alike. Growth counts as the film's where it's near its composition, the precursor doesn't go on depositing with its residues, and no one foreign solid stays favoured, with over one atom a nm² of its foreign elements on the face, through all the doses (in unlimited growth, the precursor's) of the last cycle, or of most of the last ones where they swing. One usually is after some dose, so a real film may be impure. Growth doesn't count as self-limited where a longer dose of the precursor, or of a co-reactant with Al or Zn, was found to raise the deposit steeply, to several layers. All four functionals put every checked deposition from a halide, a carbonyl or RuO4 too far uphill, by about half of its enthalpy's mean size, so a lack of growth, or etching, may be false even where they agree. This model missed our pass mark against published processes (70% of each outcome right, and temperatures within 50 K, better than guessing their median and 75% in order). So did an earlier version, whose cases guided its changes. It ran at its own doses, on flat faces, and is fitted to no case, but wasn't built blind to any. Growth counted, self-limited or not, at any temperature that the paper tried, unless one foreign solid stayed favoured. The figures are rev-vdW-DF2's. Its new cases are too few for a pass. Of 6 processes that grew the metal, it grew it in 3, but all of those are just old cases with one more dose. In 6 that grew an oxide or a nitride, it grew no metal, but nothing else either. For 7 precursors, its temperatures of decomposition were a mean 219 K from the published ones (42% of the absolute temperature; +162 K with its sign), or 120 K (23%; +40 K) if their carbon can become graphite, against 85 K for guessing their median. Many of the published ones are only upper bounds, and one is disputed. On the old cases, which are no test of the changes, it grew the metal in 19 of the 24 that did (RPBE in 4, and rev-vdW-DF2 in 2 if every adsorbate crowds every other), and wrongly in 3 of the 11 that didn't. It was off by 78 K (16%; +58 K) in 18 lowest reported temperatures of growth, against 47 K for guessing, and by 267 K (50%; +255 K) in 8 of decomposition, or 126 K (24%; +37 K) with graphite, against 86 K. Temperatures outside 50 to 650 °C count as those ends, and without graphite 9 of the 15 precursors didn't decompose below 650 °C. Most of the processes that grew the metal burn the ligands of Ru, Rh or Ir, and none confirms the model's growth from a chloride, or of a silicide or an aluminide. The model also missed our pass mark on published processes for Co, Cu, Ni, Pt, W and four nitrides, with no silicide or aluminide among them. They were listed beforehand, but the model was then changed after runs on closely related cycles, and a few weren't calculated. In rev-vdW-DF2 it grew the metal in 13 of 15 that did (7 if every adsorbate crowds every other, and 4 in RPBE), though two of those were only a Cu precursor's own decomposition. The count stayed at 13 until more of nitrogen's steps were added, which made it 14, but that came after these results had been seen, so the gain is no test. It grew the metal in just 2 of 12 more that had been set aside as poorer tests. It grew a conducting nitride in 2 of 10 that did, and only from 450 °C. Of 28 that gave an oxide, another nitride or nothing, it wrongly grew the conductor in 11 (4 with that crowding), and nothing in 14. With O₂ or O₃ as the only co-reactant, all 12 processes of Co, Cu, Ni and W really gave oxides, but it gave the metal in 7. It was off by a mean 122 K (23% of the absolute temperature; +89 K with its sign) in 11 lowest reported temperatures of growth, most of all on the nitrides, against 79 K for guessing their median. In 11 temperatures of decomposition, many only bounds and none on Cu or Ni, it was off by 264 K (51%; +264 K), or 135 K (26%; +84 K) with graphite, against 66 K. Those figures count as 650 °C the 2 that didn't grow below that, and the 7 that didn't decompose (1 with graphite)."], "members": [{"member": "RuAl(100)", "note": "Any metal from the precursor by itself grows at this compound face's rates, though it would soon cover the face, so such growth may be false. RuCl3 (which is assumed to be as volatile as RuI3) leaves as fast as its vapour pressure in the model allows at 400 to 600 °C in rev-vdW-DF2; 350 to 600 °C in r²SCAN+rVV10; 425 to 650 °C in optB88-vdW. That rate is an upper bound, and the pressure can be several powers of ten off, so any etching, onset or end of growth there is unsure. Each functional takes free RuCl4 at its own lowest spin, with 0 unpaired electrons in rev-vdW-DF2, but 4 in r²SCAN+rVV10. On the face they all began from rev-vdW-DF2's spin, so one that favours another may bind it too weakly, by up to several tenths of an eV. In rev-vdW-DF2 at 150 °C more of the metal goes into Ru2Al3 than into RuAl. It counts as the film because the whole deposit is within 9 at.% of its composition. In rev-vdW-DF2 at 175 to 400 °C a dose converts or removes nearly all of the main solid in the one layer within reach, so with a deeper reach it might go on.", "rev-vdW-DF2": 0.0, "r²SCAN+rVV10": 0.0, "optB88-vdW": 0.0, "RPBE": 0.0}, {"member": "RuAl(110)", "note": "With shared crowding, 0 K. At 175 °C rev-vdW-DF2 favours solid C after Al(C2H5)3, by 1.07 eV an atom. The model keeps such atoms on top, for another dose to remove, so a real film may be less pure, or that solid. Any metal from the precursor by itself grows at this compound face's rates, though it would soon cover the face, so such growth may be false. AlCl or RuCl3 (which is assumed to be as volatile as RuI3) leaves as fast as its vapour pressure in the model allows at 400 to 625 °C in rev-vdW-DF2; 350 to 600 °C in r²SCAN+rVV10; 175 to 200 and 425 to 650 °C in optB88-vdW. That rate is an upper bound, and the pressure can be several powers of ten off, so any etching, onset or end of growth there is unsure. Each functional takes free RuCl4 at its own lowest spin, with 0 unpaired electrons in rev-vdW-DF2, but 4 in r²SCAN+rVV10. On the face they all began from rev-vdW-DF2's spin, so one that favours another may bind it too weakly, by up to several tenths of an eV. At 50 °C in rev-vdW-DF2; 175 °C in optB88-vdW the cycles don't settle, but swing, and their mean is given. Such swings need the model's uniform layer, and may not be real. In rev-vdW-DF2 at 150 to 400 °C a dose converts or removes nearly all of the main solid in the one layer within reach, so with a deeper reach it might go on.", "rev-vdW-DF2": 50.0, "optB88-vdW": 0.0, "RPBE": 0.0}]}]}